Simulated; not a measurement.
{"formula": "Ca4Pt2Cu", "space_group": "R-3m", "property": "Bader charges", "method": {"name": "r²SCAN, with Bader's analysis of the density", "program": "our DFT code", "known_error": "In our tests on over 100 crystals, our DFT code's and VASP's mean charges of an element differed by 0.01 e in the median, and by about 0.3 e at most, in perchlorates, where our DFT code's match a calculation with all the electrons."}, "notes": ["A Bader charge is not an oxidation state: in a salt it's usually smaller, and in an alloy it also counts how the atoms share the space.", "Our own script averages the atoms' charges, and gives any maximum of the density on a bond between two like atoms of a non-metal or metalloid to those atoms.", "Electrons between the atoms, as in an electride, count as an atom's unless the density has a maximum there.", "The values leave out spin–orbit coupling."], "values": {"mean_charges_e": {"Ca": 1.31, "Pt": -2.21, "Cu": -0.81}, "mean_basin_volumes_Å3": {"Ca": 14.9, "Pt": 42.5, "Cu": 23.7}}, "structure": {"cell": {"a": 4.922, "c": 24.051}, "sites": [["Ca", "6c", 0, 0, 0.1263], ["Ca", "6c", 0, 0, 0.3768], ["Pt", "6c", 0, 0, 0.2523], ["Cu", "3a", 0, 0, 0]], "relaxed_in": "r²SCAN", "starting_structure": "a guess, made by putting other elements into a known structure and scaling its cell"}, "ground_state": {"method": "r²SCAN", "program": "our DFT code", "energy_above_hull_meV_per_atom": 67, "magnetic_order": "none"}, "run_times": {"this_property": ["Our DFT code, r²SCAN single point with Bader charges (7 atoms, 500 k-points): 16 s on 4 vCPUs (AMD EPYC)."]}}